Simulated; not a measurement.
{"property": "migration barrier, by several methods", "host": "NaCl", "host_structure": "rock-salt", "defect": "vacancy of Na", "charge": -1, "unpaired_electrons": 0, "definition": "One hop of an atom of Na into the fully charged vacancy, over the shortest distance between two sites of that element (in r²SCAN's perfect crystal, 3.97 Å), counted from the lower of its two ends. It had one elastic band, and no other path or form was sought, so it needn't be the barrier to long-range diffusion. That charge needn't be the stable one.", "in_every_method": "The structures are r²SCAN's, in fixed supercells on the host's r²SCAN lattice, and the other methods' values are at those. A method shares the doubts of those that it builds on. There is no zero-point, thermal or spin–orbit term, and the two functionals have no added dispersion term. The supercells have no spin polarisation. A charged cell has a uniform background, and no correction, which would nearly cancel in a barrier.", "check_against_measurements": "The measured barriers were in cubic halides, LiH, MgO and SrTiO₃, and all but one were under 1 eV, so they say little of other oxides, nitrides or higher charges, whose errors may be several times as large.", "methods": [{"method": "r²SCAN", "program": "dft", "how": "Plane-wave PAW DFT at 520 eV, in 216 sites. The structures were relaxed with Γ alone, and the value is from single points with one mean-value k-point.", "known_error": "It missed 18 measured barriers of vacancies in simple salts and oxides by 0.10 eV on average (at worst 0.34 too low).", "barrier_eV": 0.67, "energies_of_the_band's_images_as_relaxed_eV": [0.0, 0.14, 0.61, 0.67, 0.61, 0.14, 0.0]}, {"method": "HSE06", "program": "dft", "how": "r²SCAN's value, plus the change from r²SCAN to HSE06 in self-consistent single points, in 64 sites at 520 eV with one mean-value k-point.", "known_error": "It missed 18 measured barriers of vacancies in simple salts and oxides by 0.12 eV on average (at worst 0.38 too low).", "barrier_eV": 0.63}, {"method": "RPA+ on r²SCAN's orbitals", "program": "dft", "how": "r²SCAN's value, plus the change from r²SCAN to exact exchange with random-phase correlation and a local short-range correction, evaluated once on r²SCAN's orbitals. That is for the whole cell of 64 sites at 500 eV, without the cores' correlation, at the one k-point (½, ½, 0).", "known_error": "It missed 18 measured barriers of vacancies in simple salts and oxides by 0.09 eV on average (at worst 0.33 too low). Another k-point moved its change by up to 0.24 eV in a test with a small gap, and by 0.03 or less in four others.", "barrier_eV": 0.67, "each_run_with_its_scf": ["9.3 minutes on 32 vCPUs, with 15 GiB", "8.4 minutes on 32 vCPUs, with 15 GiB"]}, {"method": "RPA+ on HSE06's orbitals", "program": "dft", "how": "HSE06's value, plus the change from HSE06 to exact exchange with random-phase correlation and a local short-range correction, evaluated once on HSE06's orbitals. That is for the whole cell of 64 sites at 500 eV, without the cores' correlation, at the one k-point (½, ½, 0).", "known_error": "It missed 18 measured barriers of vacancies in simple salts and oxides by 0.09 eV on average (at worst 0.34 too low). Other k-points moved its change by up to 0.05 eV in five hops in Si and Ge.", "barrier_eV": 0.67, "each_run_with_its_scf": ["10.8 minutes on 32 vCPUs, with 17 GiB", "12.2 minutes on 32 vCPUs, with 17 GiB"]}, {"method": "CCSD(T) embedded in RPA+", "program": "dft", "how": "The value in RPA+ on HSE06's orbitals, plus the change when coupled cluster with singles, doubles and perturbative triples replaces it for 64 electrons on and around 1 Na and 7 Cl, in the same cell and at the same k-point. It keeps about 8 to 11 virtual natural orbitals for each occupied one, with an MP2 correction for more. The rest of the crystal stays in RPA+.", "known_error": "It missed 18 measured barriers of vacancies in simple salts and oxides by 0.09 eV on average (at worst 0.34 too low). A larger region or more virtual orbitals moved it by up to 0.03 eV in five simple closed-shell hops.", "barrier_eV": 0.66, "each_run_with_its_scf_and_rpa": ["39.3 minutes on 32 vCPUs, with 42 GiB", "43.5 minutes on 32 vCPUs, with 42 GiB"]}], "warnings_in_those_runs": {"correlation_precision": "With these settings, the correlated method runs partly below double precision."}, "structures": {"about": "r²SCAN's places in the smaller cell, in Å, of the atoms near the change, at the minimum and then at the saddle, where like atoms are paired by nearness. A star marks CCSD(T)'s region.", "unit_cell_ang": [[5.608, 0.0, 0.0], [0.0, 5.608, 0.0], [0.0, 0.0, 5.608]], "supercell_ang": [[11.215, 0.0, 0.0], [0.0, 11.215, 0.0], [0.0, 0.0, 11.215]], "atoms": ["Na* 0.00 0.00 0.00 → -1.35 0.48 1.35", "Cl* 0.17 0.00 2.75 → 0.37 0.00 3.07", "Cl* -2.75 0.00 -0.17 → -3.07 -0.01 -0.37", "Cl* 0.06 2.81 -0.06 → -0.06 2.76 0.06", "Cl* 0.06 -2.82 -0.06 → -0.01 -2.85 0.01", "Cl* 0.08 0.00 -2.86 → 0.03 -0.01 -2.86", "Cl* 2.86 0.00 -0.08 → 2.86 -0.01 -0.03", "Cl* -2.75 2.92 2.75 → -2.64 2.76 2.64", "Na 0.00 2.75 2.75 → 0.18 2.86 2.88", "Na -2.75 2.75 0.00 → -2.88 2.86 -0.18"]}, "run_times": ["r²SCAN relaxation of the crystal, in the DFT code (8 atoms): 16 s on 16 vCPUs (AMD EPYC).", "r²SCAN relaxation, in the DFT code, 4 runs (63 to 215 atoms): 11 to 42 s each on 16 vCPUs (AMD EPYC).", "r²SCAN elastic band, in the DFT code, 2 runs (63 to 215 atoms): 32 to 110 s each on 32 vCPUs (AMD EPYC).", "r²SCAN single point, in the DFT code, 4 runs (63 to 215 atoms): 6 to 51 s each on 16 vCPUs (AMD EPYC).", "HSE06 single point, in the DFT code, 2 runs (63 atoms): 39 to 42 s each on 16 vCPUs (AMD EPYC).", "RPA+ single point on r²SCAN's orbitals, in the DFT code, 2 runs (63 atoms): 509 to 557 s each on 32 vCPUs (AMD EPYC).", "RPA+ single point on HSE06's orbitals, in the DFT code, 2 runs (63 atoms): 650 to 736 s each on 32 vCPUs (AMD EPYC).", "CCSD(T) within RPA+ single point on HSE06's orbitals, in the DFT code, 2 runs (63 atoms): 2,359 to 2,611 s each on 32 vCPUs (AMD EPYC)."]}